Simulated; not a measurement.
{"series": "Reactions with GeH2 in the gas: insertion, at a precursor's Cl", "what_changes": "the precursor, which may be a fragment of one or the product of its earlier exchanges, and may never have been made", "about": "These values are gathered from the members' own records, and the series may have further members that aren't given here. A pair of members is compared in the methods that have both. The methods disagree on it if two put it in opposite orders, each by more than any stated margin, and it's otherwise too close to tell if one is within that margin. Signs are counted likewise. A percentage is null where the mean size is within the margin. Agreement between methods doesn't show that they're right.", "quantities": [{"quantity": "the reaction's enthalpy at 298 K, in kJ/mol", "methods_and_checks": ["Single points in def2-TZVPD in PySCF, on ωB97X-D3(BJ) structures (or in a few cases ωB97X-V's) that the learned potential OrbMol-v2 proposed, with harmonic thermal terms. Each is one reaction of free molecules in the gas, which was listed by rule, and the pair may react faster in another way. Against measurements on small molecules, ωB97M-V missed three of our five marks. Its reaction enthalpies are off by 7 kJ/mol on average (8%) in 27 cases with no transition metal, which passed, and by 20 (24%) in 14 with one, which missed. Its 16 rates of abstraction are off threefold on average, which passed. Its 12 other rates are off twentyfold, and their changes between like cases by 106%, which missed. The worst are its only two of transition metals: Ti(NMe2)4 with NH3 is ten million times too slow, for no known reason, and Fe(CO)4 with H2, which changes spin, 20,000 times too fast. Its 20 activation energies are off by 7 kJ/mol (42%), which missed. In that order CCSD(T), which lacks that Ti case, is off by 6%, 16%, elevenfold, eightfold and 21%. Four more cases have no calculated rate. Nearly all the rates are of silanes and germanes, and none is of Mo, W, Ru, Rh or Ir, nor of an exchange between centres, a silylation, an addition to an oxo or a transfer of O."], "members": [{"note": "Its own record has doubts.", "ωB97M-V": -104.0, "PW6B95-D3(BJ)": -114.8, "PBE0-D3(BJ)": -124.6, "r²SCAN-D4": -127.3}, {"note": "Its own record has doubts.", "ωB97M-V": -138.5, "PW6B95-D3(BJ)": -142.2, "PBE0-D3(BJ)": -157.0, "r²SCAN-D4": -159.9}, {"note": "Its own record has doubts.", "ωB97M-V": -191.8, "PW6B95-D3(BJ)": -198.9, "PBE0-D3(BJ)": -213.3, "r²SCAN-D4": -215.3}, {"note": "Its own record has doubts.", "ωB97M-V": -178.3, "PW6B95-D3(BJ)": -185.3, "PBE0-D3(BJ)": -199.5, "r²SCAN-D4": -201.6}, {"note": "Its own record has doubts.", "ωB97M-V": -219.9, "PW6B95-D3(BJ)": -218.4, "PBE0-D3(BJ)": -225.4, "r²SCAN-D4": -213.4}, {"note": "Its own record has doubts.", "ωB97M-V": -130.9, "PW6B95-D3(BJ)": -131.9, "PBE0-D3(BJ)": -144.3, "r²SCAN-D4": -138.4}, {"note": "Its own record has doubts.", "ωB97M-V": -222.2, "PW6B95-D3(BJ)": -214.9, "PBE0-D3(BJ)": -225.7, "r²SCAN-D4": -209.8}, {"note": "Its own record has doubts.", "ωB97M-V": -266.8, "PW6B95-D3(BJ)": -264.8, "PBE0-D3(BJ)": -274.9, "r²SCAN-D4": -272.1}, {"note": "Its own record has doubts.", "ωB97M-V": -242.4, "PW6B95-D3(BJ)": -246.7, "PBE0-D3(BJ)": -254.4, "r²SCAN-D4": -257.1}, {"note": "Its own record has doubts.", "ωB97M-V": -321.2, "PW6B95-D3(BJ)": -322.1, "PBE0-D3(BJ)": -340.9, "r²SCAN-D4": -341.5}, {"note": "Its own record has doubts.", "ωB97M-V": -132.7, "PW6B95-D3(BJ)": -139.0, "PBE0-D3(BJ)": -147.9, "r²SCAN-D4": -151.5}, {"note": "Its own record has doubts.", "ωB97M-V": -124.8, "PW6B95-D3(BJ)": -133.0, "PBE0-D3(BJ)": -149.9, "r²SCAN-D4": -149.7}, {"note": "Its own record has doubts.", "ωB97M-V": -141.7, "PW6B95-D3(BJ)": -150.4, "PBE0-D3(BJ)": -167.1, "r²SCAN-D4": -166.6}, {"note": "Its own record has doubts.", "ωB97M-V": -136.5, "PW6B95-D3(BJ)": -144.1, "PBE0-D3(BJ)": -161.2, "r²SCAN-D4": -161.7}, {"note": "Its own record has doubts.", "ωB97M-V": -134.3, "PW6B95-D3(BJ)": -142.4, "PBE0-D3(BJ)": -159.4, "r²SCAN-D4": -159.1}, {"note": "Its own record has doubts.", "ωB97M-V": -133.0, "PW6B95-D3(BJ)": -141.8, "PBE0-D3(BJ)": -153.3, "r²SCAN-D4": -157.0}, {"note": "Its own record has doubts.", "ωB97M-V": -100.8, "PW6B95-D3(BJ)": -116.8, "PBE0-D3(BJ)": -112.5, "r²SCAN-D4": -108.2}, {"note": "Its own record has doubts.", "ωB97M-V": -141.7, "PW6B95-D3(BJ)": -148.0, "PBE0-D3(BJ)": -155.3, "r²SCAN-D4": -151.6}, {"note": "Its own record has doubts.", "ωB97M-V": -93.0, "PW6B95-D3(BJ)": -98.8, "PBE0-D3(BJ)": -106.8, "r²SCAN-D4": -103.2}, {"note": "Its own record has doubts.", "ωB97M-V": -184.3, "PW6B95-D3(BJ)": -187.5, "PBE0-D3(BJ)": -195.5, "r²SCAN-D4": -188.9}, {"note": "Its own record has doubts.", "ωB97M-V": -122.7, "PW6B95-D3(BJ)": -124.9, "PBE0-D3(BJ)": -137.9, "r²SCAN-D4": -133.8}, {"note": "Its own record has doubts.", "ωB97M-V": -175.3, "PW6B95-D3(BJ)": -175.2, "PBE0-D3(BJ)": -185.6, "r²SCAN-D4": -178.8}, {"note": "Its own record has doubts.", "ωB97M-V": -87.7, "PW6B95-D3(BJ)": -95.0, "PBE0-D3(BJ)": -104.1, "r²SCAN-D4": -104.2}]}, {"quantity": "the enthalpy of the fastest path's highest saddle over the free reactants at 298 K, in kJ/mol", "methods_and_checks": ["Single points in def2-TZVPD in PySCF, on ωB97X-D3(BJ) structures (or in a few cases ωB97X-V's) that the learned potential OrbMol-v2 proposed, with harmonic thermal terms. Each is one reaction of free molecules in the gas, which was listed by rule, and the pair may react faster in another way. Against measurements on small molecules, ωB97M-V missed three of our five marks. Its reaction enthalpies are off by 7 kJ/mol on average (8%) in 27 cases with no transition metal, which passed, and by 20 (24%) in 14 with one, which missed. Its 16 rates of abstraction are off threefold on average, which passed. Its 12 other rates are off twentyfold, and their changes between like cases by 106%, which missed. The worst are its only two of transition metals: Ti(NMe2)4 with NH3 is ten million times too slow, for no known reason, and Fe(CO)4 with H2, which changes spin, 20,000 times too fast. Its 20 activation energies are off by 7 kJ/mol (42%), which missed. In that order CCSD(T), which lacks that Ti case, is off by 6%, 16%, elevenfold, eightfold and 21%. Four more cases have no calculated rate. Nearly all the rates are of silanes and germanes, and none is of Mo, W, Ru, Rh or Ir, nor of an exchange between centres, a silylation, an addition to an oxo or a transfer of O."], "members": [{"member": "GeCl4 + GeH2 → GeH2ClGeCl3", "note": "Its own record has doubts.", "ωB97M-V": -5.2, "PW6B95-D3(BJ)": -14.7, "PBE0-D3(BJ)": -21.0, "r²SCAN-D4": -23.2}, {"member": "MoO2Cl2 + GeH2 → MoO2(GeH2Cl)Cl", "note": "Its own record has doubts.", "ωB97M-V": -127.0, "PW6B95-D3(BJ)": -130.4, "PBE0-D3(BJ)": -140.4, "r²SCAN-D4": -136.5}, {"member": "SiCl(CH3)3 + GeH2 → CH3Si(CH3)2GeH2Cl", "note": "Its own record has doubts.", "ωB97M-V": 21.6, "PW6B95-D3(BJ)": 10.0, "PBE0-D3(BJ)": 0.7, "r²SCAN-D4": -3.2}, {"member": "SiCl4 + GeH2 → GeH2ClSiCl3", "note": "Its own record has doubts.", "ωB97M-V": 12.1, "PW6B95-D3(BJ)": 0.1, "PBE0-D3(BJ)": -7.1, "r²SCAN-D4": -7.5}, {"member": "SiH2Cl2 + GeH2 → GeH2ClSiH2Cl", "note": "Its own record has doubts.", "ωB97M-V": 9.3, "PW6B95-D3(BJ)": -3.8, "PBE0-D3(BJ)": -12.7, "r²SCAN-D4": -15.6}, {"member": "SiHCl3 + GeH2 → GeH2ClSiHCl2", "note": "Its own record has doubts.", "ωB97M-V": 10.2, "PW6B95-D3(BJ)": -1.8, "PBE0-D3(BJ)": -9.3, "r²SCAN-D4": -10.8}, {"member": "WCl6 + GeH2 → W(GeH2Cl)Cl5", "note": "Its own record has doubts.", "ωB97M-V": -13.5, "PW6B95-D3(BJ)": -31.5, "PBE0-D3(BJ)": -34.5, "r²SCAN-D4": -39.5}, {"member": "WO2Cl2 + GeH2 → WO2(GeH2Cl)Cl", "note": "Its own record has doubts.", "ωB97M-V": -121.7, "PW6B95-D3(BJ)": -125.2, "PBE0-D3(BJ)": -136.7, "r²SCAN-D4": -133.9}], "agreement": {"margin": 4.0, "all methods": {"on_each_member's_sign": {"agree": 4, "disagree": 3, "too_close_to_tell": 1}, "on_each_pair's_order": {"agree": 24, "disagree": 0, "too_close_to_tell": 4}}, "PW6B95-D3(BJ) against ωB97M-V": {"on_each_member's_sign": {"agree": 5, "disagree": 0, "too_close_to_tell": 3}, "on_each_pair's_order": {"agree": 25, "disagree": 0, "too_close_to_tell": 3}, "mean_difference": -10.4, "mean_absolute_difference_as_percent_of_the_mean_size": 25.9, "mean_absolute_difference_in_changes_between_members_as_percent_of_their_mean_size": 8.8}, "PBE0-D3(BJ) against ωB97M-V": {"on_each_member's_sign": {"agree": 4, "disagree": 3, "too_close_to_tell": 1}, "on_each_pair's_order": {"agree": 24, "disagree": 0, "too_close_to_tell": 4}, "mean_difference": -18.3, "mean_absolute_difference_as_percent_of_the_mean_size": 45.8, "mean_absolute_difference_in_changes_between_members_as_percent_of_their_mean_size": 5.9}, "r²SCAN-D4 against ωB97M-V": {"on_each_member's_sign": {"agree": 4, "disagree": 3, "too_close_to_tell": 1}, "on_each_pair's_order": {"agree": 24, "disagree": 0, "too_close_to_tell": 4}, "mean_difference": -19.5, "mean_absolute_difference_as_percent_of_the_mean_size": 48.7, "mean_absolute_difference_in_changes_between_members_as_percent_of_their_mean_size": 11.2}}}]}